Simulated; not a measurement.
{"reaction": "SiF4 + CH3 → SiF3 + CH3F", "what": "Abstraction in the gas: CH3 takes F from Si.", "about": "One reaction of two uncharged molecules in the gas. The first is a precursor for atomic layer or chemical vapour deposition, a fragment of one or the product of its earlier exchanges, and the other a co-reactant, etchant, by-product or radical that it may meet. Such reactions run where doses overlap, and are only analogues of those on a surface. The reaction was listed by rule, so the same pair may react faster in another way, and its molecules may never have been made. Each is taken as a monomer, though some, such as BH3 and many of Al's, dimerise. Formulas show which atoms are joined, and no multiple bonds.", "method": {"program": "PySCF 2.15.1, in Gaussian basis sets with density fitting. Elements beyond Kr have scalar-relativistic core potentials, and lighter ones no relativity.", "search": "The learned potential OrbMol-v2 searched each molecule's shapes, conformers and spins. It sought the path from random guesses with the bonds half made, and by drawing the free molecules together, and followed each saddle down on both sides. Isomers of one complex are taken to interconvert freely.", "structures": "The lowest few forms of each molecule and the lowest path's saddles were relaxed in ωB97X-D3(BJ), in def2-TZVP with def2-SVP on C and H. So were that path's intermediates, and the reactants' complex and the deepest one where the potential binds them by over 34 kJ/mol, in one whole spin. That functional also gave the harmonic vibrations (by finite differences), the dipoles, the Mayer bond orders and the Hirshfeld charges, whose free atoms are spherical, spin-restricted Hartree–Fock ones.", "energies": "Single points on those structures in def2-TZVPD, with no counterpoise correction. ωB97M-V is the main method, and each molecule has the spin that is lowest in it. Open shells are unrestricted, and so is a singlet saddle, pair's complex or molecule with a partly filled d shell, where ωB97X-D3(BJ) finds that lower. Those states were tested for stability only in that functional, from which the others start. The d⁰ molecules of Cr, Ru and Os were tested too, unless a doubt says otherwise, but are taken as open shells only where all four functionals prefer that by 8 kJ/mol or more, since exact exchange favours it. Other singlet molecules are restricted and untested. r²SCAN has no exact exchange, and usually puts barriers too low. Spin–orbit coupling is left out, but for the levels of free O, OH and halogen atoms, which are from separate first-order PBE0 runs in our DFT code.", "CCSD(T)": "On restricted Hartree–Fock orbitals with a frozen core, in def2-TZVPP, plus MP2's change on going to def2-QZVPP. It isn't extrapolated to a complete basis. Transition metals' outer s and p shells, and the d shells of Ga to Br and In to I, are correlated in these valence bases with no counterpoise correction, which overbinds their saddles and complexes (by up to 26 kJ/mol, or 39%, in a few tests in MP2).", "thermal_terms": "Ideal gases at 1 bar, of rigid rotors with unscaled harmonic vibrations, each in one conformer. The entropy of modes under about 100 cm⁻¹ is damped by Grimme's formula. All the methods share these terms.", "rates": "Transition-state theory from the free reactants over each saddle, with Eckart's tunnelling. That is in series with their meeting, as hard spheres 5 Å across, and with the products' parting, by detailed balance with such a meeting (or for a single product, with its falling apart at kT/h). They're forward rates, in the limit of high pressure, with any complex in a steady state. An error of 10 kJ/mol changes one eightfold at 300 °C. The shared entropies' error can be tenfold too, and isn't in the spread."}, "known_errors": ["Against measurements on small molecules, ωB97M-V missed three of our five marks. Its reaction enthalpies are off by 7 kJ/mol on average (8%) in 27 cases with no transition metal, which passed, and by 20 (24%) in 14 with one, which missed. Its 16 rates of abstraction are off threefold on average, which passed. Its 12 other rates are off twentyfold, and their changes between like cases by 106%, which missed. The worst are its only two of transition metals: Ti(NMe2)4 with NH3 is ten million times too slow, for no known reason, and Fe(CO)4 with H2, which changes spin, 20,000 times too fast. Its 20 activation energies are off by 7 kJ/mol (42%), which missed. In that order CCSD(T), which lacks that Ti case, is off by 6%, 16%, elevenfold, eightfold and 21%. Four more cases have no calculated rate. Nearly all the rates are of silanes and germanes, and none is of Mo, W, Ru, Rh or Ir, nor of an exchange between centres, a silylation, an addition to an oxo or a transfer of O.", "In 47 random cases with a rate, most of them small, a separate search from other random starts gave one over ten times higher in 1 (2%), by 300,000 times, and over ten times lower in 2.", "DFT refines only the potential's lowest saddle for a stage, unless that fails. "], "molecules": {"SiF4": {"spin": "singlet", "reacting_bonds": ["Si–F 1.57 Å, order 1.20"], "charges_e": ["Si +0.69"], "dipole_D": 0.0, "symmetry_number": 12}, "CH3": {"spin": "doublet", "dipole_D": 0.0, "symmetry_number": 6}, "SiF3": {"spin": "doublet", "dipole_D": 1.17, "symmetry_number": 3}, "CH3F": {"spin": "singlet", "reacting_bonds": ["C–F 1.39 Å, order 0.86"], "charges_e": ["C -0.01"], "dipole_D": 1.96, "symmetry_number": 3}}, "reaction_enthalpy_at_298_K_kJ_mol": {"ωB97M-V": 220.1, "PW6B95-D3(BJ)": 206.7, "PBE0-D3(BJ)": 204.2, "r²SCAN-D4": 223.0, "CCSD(T)": 233.8, "range": "29.6 kJ/mol, 14% of their mean size", "signs": "agree"}, "of_which_zero_point_kJ_mol": 14.8, "reaction_entropy_at_298_K_J_mol_K": 26.5, "ωB97M-V_reaction_free_energy_at_1_bar_kJ_mol": {"100 °C": 210.4, "200 °C": 208.3, "300 °C": 206.5, "400 °C": 204.9}, "paths": [{"whole_spin": "doublet", "tries": 192, "path": "The lowest found. A lower one may exist.", "stages": [{"saddle_between": "the reactants' complex and the products' complex, by descents in DFT", "imaginary_mode_cm-1": "974i", "enthalpy_over_the_free_reactants_at_298_K_kJ_mol": {"ωB97M-V": 272.6, "PW6B95-D3(BJ)": 254.9, "PBE0-D3(BJ)": 254.8, "r²SCAN-D4": 248.7, "CCSD(T)": 302.4, "range": "53.7 kJ/mol, 20% of their mean size", "signs": "agree"}, "of_which_zero_point_kJ_mol": 10.9, "entropy_at_298_K_J_mol_K": -103.8, "parting": ["Si–F 1.82 Å, order 0.55"], "forming": ["C–F 1.70 Å, order 0.40"], "other_bonds_between_the_two": ["Si–C 3.25 Å, order 0.31"], "charge_on_the_first_reactants_atoms_e": -0.22, "spin_on_them": 0.66, "structure_Å": "F 0.00 0.00 0.00; Si -1.24 -0.98 -0.27; F -2.87 -1.19 -1.05; F -0.59 -2.27 -0.96; F -1.71 -1.45 1.18; C -4.01 -2.45 -1.16; H -4.84 -1.94 -1.64; H -3.47 -3.18 -1.76; H -4.15 -2.71 -0.10"}]}], "rates": {"°C": [100, 200, 300, 400], "log10_rate_constant_cm3_per_molecule_and_s": {"ωB97M-V": [-49.8, -41.8, -36.5, -32.8], "PW6B95-D3(BJ)": [-47.3, -39.8, -34.9, -31.4], "PBE0-D3(BJ)": [-47.3, -39.8, -34.9, -31.4], "r²SCAN-D4": [-46.5, -39.1, -34.3, -30.9], "CCSD(T)": [-54.0, -45.1, -39.2, -35.1], "range": [7.5, 6.0, 4.9, 4.2]}, "ωB97M-V_log10_chance_per_collision": [-40.6, -32.6, -27.4, -23.7], "ωB97M-V_limited_at_300_°C_by": "a saddle", "ωB97M-V_tunnelling_factor_at_the_highest_saddle": [1.9, 1.5, 1.3, 1.2]}, "run_times": ["search over shapes, conformers and spins, with the learned potential OrbMol-v2, 4 runs (4 to 5 atoms): 10 to 18 s each on 4 vCPUs (AMD EPYC, Intel Xeon).", "ωB97X-D3(BJ) relaxations and vibrations, and single points in four functionals, in PySCF (5 atoms): 58 s on 8 vCPUs (AMD EPYC).", "ωB97X-D3(BJ) relaxations and vibrations, and single points in four functionals, in PySCF, 3 runs (4 to 5 atoms): 17 to 96 s each on 4 vCPUs (AMD EPYC).", "search for a reaction's path, with the learned potential OrbMol-v2, 2 runs (9 atoms): 125 to 246 s each on 16 vCPUs (AMD EPYC, Intel Xeon).", "ωB97X-D3(BJ) saddle search and vibrations, and single points in four functionals, in PySCF (9 atoms): 792 s on 8 vCPUs (AMD EPYC).", "CCSD(T) in a triple-zeta basis, and MP2 in that and a quadruple-zeta one, in PySCF (9 atoms): 2,466 s on 16 vCPUs (AMD EPYC).", "CCSD(T) in a triple-zeta basis, and MP2 in that and a quadruple-zeta one, in PySCF, 2 runs (4 to 5 atoms): 86 to 155 s each on 8 vCPUs (AMD EPYC, Intel Xeon).", "CCSD(T) in a triple-zeta basis, and MP2 in that and a quadruple-zeta one, in PySCF, 2 runs (4 to 5 atoms): 11 to 18 s each on 4 vCPUs (AMD EPYC)."]}